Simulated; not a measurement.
{"formula": "Ga2GeO4", "space_group": "Ama2", "property": "band gap", "method": {"name": "HSE06, without phonons or spin–orbit coupling, but for the values that name the coupling", "program": "dft"}, "notes": ["HSE06's band edges were sought on its k-mesh, at points where the ground state's bands lie at or near their edges, and where its own levels pointed to a narrower gap. So a place that symmetry doesn't fix is usually taken from those bands, and is only rough.", "Coordinates of k are in the reciprocal axes of the conventional cell."], "values": {"band_gap_eV": 4.66, "gap_type": "indirect", "valence_top_at": "zone-boundary point k = (0, 0.5, 0.5)", "conduction_bottom_at": "near k = (0, 0.58, 0)", "least_direct_gap_eV": 4.73, "least_direct_gap_at": "zone-boundary point k = (0, 0.5, 0.5)", "band_gap_with_spin_orbit_eV": 4.65}, "structure": {"cell": {"a": 8.285, "b": 9.777, "c": 5.077}, "sites": [["Ga", "8c", 0.0505, 0.1667, 0], ["Ge", "4b", 0.25, 0.0805, 0.4878], ["O", "4a", 0, 0, 0.1151], ["O", "4b", 0.25, 0.1902, 0.1767], ["O", "8c", 0.0785, 0.197, 0.6438]], "relaxed_in": "r²SCAN", "starting_structure": "a guess, made by putting other elements into another crystal's structure, and relaxing or resizing it with learned potentials"}, "ground_state": {"method": "r²SCAN", "program": "dft", "energy_above_hull_meV_per_atom": 124, "band_gap_eV": 3.86, "magnetic_order": "none"}, "notes_on_the_results": {"notes": ["The gap with spin–orbit coupling is HSE06's, less the 0.01 eV that the coupling takes from the gap in r²SCAN on this structure."], "on_the_method": {"known_error": "In our tests on crystals other than halides to which it gave 4 to 6 eV, HSE06 missed 14 measured band gaps by 0.4 eV on average, nearly always too narrow, and 28 edges of absorption by as much, either way."}}, "run_times": {"this_property": ["HSE06 single point with band energies (14 atoms, 32 k-points, bands at 2 k-points): 35 s on 16 vCPUs (AMD EPYC).", "r²SCAN+SOC single point with band energies (14 atoms, 48 k-points, with a search for the band edges over many further k-points): 2.8 min on 16 vCPUs (AMD EPYC).", "Together these used 53 vCPU-minutes.", "Of these, the runs added for a study of the band edges with spin–orbit coupling (methods run: r²SCAN+SOC) used 44 vCPU-minutes.", "A calculation may also rest on runs that weren't added for it."]}}